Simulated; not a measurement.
{"property": "segregation of a dopant, solute or vacancy to a planar fault", "host": "ZnSe", "host_structure": "zinc-blende", "fault": "intrinsic stacking fault on (1 1 1)", "guest": "Cd on a site of Zn, neutral", "series": ["Guests on sites of Zn at the intrinsic stacking fault on (1 1 1) in zinc-blende ZnSe"], "definition": "A segregation energy is that of the cell with the guest at a site, less that with it at the reference, 12.7 Å from the fault's middle. A negative one means that the fault binds the guest. The record is for this charge alone, which needn't be the stable one.", "method": "r²SCAN, with plane waves and PAW, in a fixed periodic cell of 192 sites, in which the faults lie 26 Å apart and the guest 13.9 Å from its images. The learned potential PET-MAD, which knows no charge, relaxed 20 starts, with the guest or its neighbours pushed off each site. r²SCAN relaxed every atom, from each ideal site, shaken and without symmetry. The plane waves faded out smoothly about a cutoff of 450 eV, with Gaussian smearing of 0.01 eV, and energies are taken to zero width. The k-mesh was 2×2×1, shifted off Γ. The DFT code's search for lower electronic states ran on each final structure, and included magnetic ones. HSE06 and PBEsol repeated the main sites as single points on r²SCAN's structures, at 300 and 300 eV. The structures were scaled by 0.994 for PBEsol, which brings the pure host to that functional's own volume. There is no spin–orbit coupling, and no vibration or temperature. Neighbours are listed out to 2.99 Å, or to 1.22 times the nearest one's distance if that is more.", "known_errors": "No segregation energy has been checked against a measurement. Wider or longer cells moved ten guests' energies by 0.003 eV (3%) on average, and at most by 0.019. A search with about three times the starts, and harder shakes, changed one of 32 cases drawn at random by over 0.01 eV: an interstitial H, by 0.08. None of those guests had a lone pair.", "segregation_energy_on_the_site_nearest_the_fault's_middle_eV": {"r2SCAN": -0.022, "HSE06": -0.017, "PBEsol": -0.02}, "agreement": "The methods agree on the sign. They span 0.005, or 25% of their mean size.", "sites": [{"height_ang": 0.41, "segregation_energy_eV": {"r2SCAN": -0.022, "HSE06": -0.017, "PBEsol": -0.02}, "r2SCAN": {"without_the_guest": {"stacking": "hexagonal", "neighbours_ang": "4 Se at 2.457", "bader_charge_e": 0.84}, "neighbours_ang": "4 Se at 2.615", "move_off_the_site_ang": 0.0, "bader_charge_e": 0.81, "gap_on_a_mesh_that_misses_the_band_edges_eV": 2.62}}, {"height_ang": -2.87, "segregation_energy_eV": {"r2SCAN": -0.013, "HSE06": -0.011, "PBEsol": -0.012}, "r2SCAN": {"without_the_guest": {"stacking": "hexagonal", "neighbours_ang": "4 Se at 2.456", "bader_charge_e": 0.84}, "neighbours_ang": "4 Se at 2.613", "move_off_the_site_ang": 0.0, "bader_charge_e": 0.8, "gap_on_a_mesh_that_misses_the_band_edges_eV": 2.62}}, {"height_ang": 3.69, "segregation_energy_eV": {"r2SCAN": -0.008}, "r2SCAN": {"without_the_guest": {"stacking": "cubic", "neighbours_ang": "4 Se at 2.454", "bader_charge_e": 0.84}, "neighbours_ang": "4 Se at 2.613", "move_off_the_site_ang": 0.0, "bader_charge_e": 0.81, "gap_on_a_mesh_that_misses_the_band_edges_eV": 2.62}}, {"height_ang": 10.23, "segregation_energy_eV": {"r2SCAN": 0.0}, "r2SCAN": {"without_the_guest": {"stacking": "cubic", "neighbours_ang": "4 Se at 2.454", "bader_charge_e": 0.84}, "neighbours_ang": "4 Se at 2.611", "move_off_the_site_ang": 0.0, "bader_charge_e": 0.8, "gap_on_a_mesh_that_misses_the_band_edges_eV": 2.62}}, {"height_ang": -12.69, "role": "the reference", "stands_at_eV": 0.0, "r2SCAN": {"without_the_guest": {"stacking": "cubic", "neighbours_ang": "4 Se at 2.454", "bader_charge_e": 0.84}, "neighbours_ang": "4 Se at 2.611", "move_off_the_site_ang": 0.0, "bader_charge_e": 0.8, "gap_on_a_mesh_that_misses_the_band_edges_eV": 2.62}}], "change_in_the_fault's_energy_for_each_percent_of_those_sites_mJ_per_m2": {"about": "It's an estimate for dilute guests spread at random, with no segregation. One part sums the energies on the 3 atomic planes of Zn nearest the fault, and is uncertain by about 0.2, from the reference alone. The other is from the fault's own stress, as each per cent changes the lattice by +0.081%, taken as alike along all axes.", "r2SCAN": -0.3, "its_parts": {"from_the_sites": -0.5, "from_the_lattice": 0.2}}, "relaxation_volume_at_the_reference_from_the_cell's_pressure_r2SCAN_ang3": 11.0, "clean_fault_r2SCAN": {"energy_mJ_per_m2": 18.9, "expansion_along_the_normal_ang": 0.024, "volume_for_each_site_ang3": 22.77}, "perfect_crystal_r2SCAN": {"space_group": "F-43m (216)", "unstrained_cell_to_which_the_indices_refer": {"a_ang": 5.667, "b_ang": 5.667, "c_ang": 5.667, "alpha": 90.0, "beta": 90.0, "gamma": 90.0}, "bulk_modulus_at_fixed_shape_and_sites_GPa": 65, "unstrained_gap_eV": 1.88}, "structures_r2SCAN": {"about": "The atoms are those nearest the guest, in Å from it, with z along the fault's normal.", "cell_ang": [[12.021, -6.94, 0.0], [0.0, 13.88, 0.0], [0.0, 0.0, 26.197]], "at_a_height_of_0.41_ang": ["Cd 0.000 0.000 0.000", "Se -2.133 -1.231 -0.879", "Se 0.000 2.463 -0.879", "Se 2.132 -1.231 -0.879", "Se 0.000 0.000 2.616", "Zn 4.049 -0.004 0.002", "Zn 2.022 3.509 0.001", "Zn -2.028 -3.506 0.001", "Zn 2.028 -3.506 0.002", "Zn -4.050 -0.004 0.001", "Zn -2.022 3.509 0.002", "Zn -2.027 -1.170 3.317", "Zn 0.000 2.340 3.317", "Zn 2.026 -1.170 3.317", "Zn -2.026 -1.170 -3.323", "Zn 0.000 2.339 -3.323", "Zn 2.026 -1.170 -3.323", "Se 0.000 0.000 -4.092"], "at_the_reference": ["Cd 0.000 0.000 0.000", "Se 2.130 1.230 -0.876", "Se 0.000 -2.459 -0.876", "Se -2.130 1.230 -0.876", "Se 0.000 0.000 2.612", "Zn 4.048 0.002 -0.002", "Zn 2.023 -3.507 -0.002", "Zn 2.026 3.506 -0.002", "Zn -2.023 -3.507 -0.002", "Zn -4.049 0.002 -0.002", "Zn -2.026 3.506 -0.002", "Zn 2.027 -1.170 3.310", "Zn -2.027 -1.170 3.310", "Zn 0.000 2.341 3.310", "Zn 2.026 1.170 -3.316", "Zn 0.000 -2.340 -3.316", "Zn -2.027 1.170 -3.316"]}, "run_times": ["r²SCAN relaxation of the perfect crystal, in the DFT code (2 atoms): 9 s on 8 vCPUs (AMD EPYC).", "r²SCAN relaxation of a fault, with single points of it and of the perfect crystal, in the DFT code (16 atoms): 96 s on 16 vCPUs (AMD EPYC).", "a search of a guest's sites and forms on the learned potential PET-MAD (192 atoms): 88 s on 16 vCPUs (AMD EPYC).", "r²SCAN runs of the wide cell without a guest, in the DFT code, 2 runs (192 atoms): 82 to 373 s each on 16 vCPUs (AMD EPYC, AMD EPYC 9755).", "r²SCAN relaxation and single point of a guest at one site, in the DFT code, 5 runs (192 atoms): 662 to 1,296 s each on 16 vCPUs (AMD EPYC, AMD EPYC 9755, Intel Xeon).", "HSE06 single points on r²SCAN's structures, in the DFT code (192 atoms): 3,411 s on 32 vCPUs (AMD EPYC 9755).", "PBEsol search for the perfect crystal's volume, in the DFT code (2 atoms): 4 s on 8 vCPUs (AMD EPYC).", "PBEsol single points on r²SCAN's structures, in the DFT code, 3 runs (192 atoms): 221 to 445 s each on 16 vCPUs (AMD EPYC, AMD EPYC 9755)."]}